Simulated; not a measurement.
{"material": "P6/mmm ScB₂(10-11) on Pnma SrSnO₃(001)", "family": "metals on semiconductors and insulators", "design": {"substrate": "SrSnO3", "film": "ScB2", "fit": 1}, "method": "One abrupt interface between two stoichiometric slabs in vacuum, at 0 K, with the film strained to the substrate. Indices are on the axes of each space group's standard setting. Each crystal was relaxed beforehand in r²SCAN+rVV10 in VASP. The learned potential PET-MAD ranked its faces and endings, and with D3 chose the arrangement, and but for magnetic metals and some other magnets set the film's thinning and inner displacements and each slab's far face, which DFT holds as they are. r²SCAN+rVV10 in our DFT code (PAW, 480 eV, dipole correction) relaxed up to 6 Å on each side of the interface, and the same atoms of each slab alone, for up to three pairs of endings. The values are those of the pair with the highest work of separation less the cost of its two cuts, which is the potential's less what the bare slabs gain in DFT. Band edges are those of the unstrained bulk crystals in HSE06, plus any spin–orbit shift from r²SCAN in VASP, lined up by the atoms' potentials in each slab's middle, and followed to the interface along any field there.", "check_against_measurements": {"summary": "The barriers were compared with published measurements on 249 pairs, whatever face was measured and with a pair's two barriers related by its measured gap, and were 0.45 eV off for electrons and 0.53 for holes (root mean square), with the largest misses on wide gaps. Their differences between two substrates under one metal beat predicting none, though for electrons only narrowly without the gaps of over 5 eV, but those between two metals on one substrate didn't: they were 0.44 eV off against 0.38, though 70% of those measured at 0.2 eV or more had the right sign. The works were compared with those of 62 pairs, mostly from liquid drops on ceramics or glass and then raised by 28% (the median by which the solid metals' calculated surface energies exceed their liquids' measured surface tensions), and were 0.76 J/m² too high on average, most of all on nitrides, SiC and diamond, and their differences were worse than predicting none (1.04 against 0.54 J/m²). The dipole is unchecked. Where two metals' barriers were calculated to differ by 0.65 eV or more, the measured difference was typically a third of that, so a ranking of metals is the calculation's, and may not hold in real contacts. The 25 electron barriers that were calculated at 0.6 eV or less, with 1.5 eV or more for holes, were 0.5 eV too low on average. About a fifth of the library was added after this comparison: most of its magnets, ordered alloys and semimetals, every crystal of over 24 atoms, and those with Pr, Nd or a noble gas. Eleven electron barriers with those metals, seven of them Cr's, were then 0.77 eV off, or 0.43 without Cr on BN, which was 2.2 eV too low. Three more were stopped unfinished.", "properties": {"electron barrier": {"bar": "missed, with an error in a change of substrate of 0.63 eV, against a bar of 0.40 and 1.31 for predicting no change", "least_change_taken_as_resolved": "0.65 eV"}, "hole barrier": {"bar": "missed, with an error in a change of substrate of 0.80 eV, against a bar of 0.40 and 1.71 for predicting no change", "least_change_taken_as_resolved": "0.8 eV"}}, "failed": {"a barrier's change between two metals on one substrate": "an error of 0.44 eV, against a bar of 0.40 and 0.38 for predicting no change", "work of separation": "an error in a change of 1.04 J/m², against a bar of 0.45 and 0.54 for predicting no change"}}, "known_limit": "Against measurements of liquid metals on crystals with a gap, this method's works of separation did worse than predicting no change. They are those of ideal, clean faces, and can be many times the measured ones, above all on diamond, SiC and nitrides.", "warnings": ["Nothing tests how far the two crystals would react in time, or whether this interface could be grown. Other faces, endings or oxygen contents can give very different values."], "caution": "Some of these results are doubtful; see the notes after them.", "substrate": {"formula": "SrSnO3", "space_group": "Pnma", "lattice_lengths_A": [5.719, 8.081, 5.718], "face": "(001)", "cells_in_the_ending": 1, "outer_planes_before_relaxing": "O, O at 0.4 Å, O at 1.2 Å, Sr₂Sn₂ at 1.6 Å (the cut goes through a plane of O₂, and leaves it partly filled, with O)", "on_the_relaxed_bare_face": "each element's outermost atom lies at a depth of 0.0 Å for O, 0.9 Å for Sr and 1.2 Å for Sn", "hse06_gap_eV": 3.57, "r2scan_rvv10_gap_without_spin_orbit_coupling_eV": 2.65, "spin_orbit_coupling_included": true, "bare_ionisation_energy_eV": 7.94, "bare_electron_affinity_eV": 4.37}, "film": {"formula": "ScB2", "space_group": "P6/mmm", "lattice_lengths_A": [3.143, 3.143, 3.53], "face": "(10-11)", "cells_in_the_ending": 1, "outer_planes_before_relaxing": "B, Sc at 0.4 Å, B at 0.7 Å, B at 2.2 Å", "on_the_relaxed_bare_face": "each element's outermost atom lies at a depth of 0.0 Å for B and 0.1 Å for Sc", "note": "The lattice lengths are the unstrained crystal's, and the bare levels the strained film's.", "bare_work_function_eV": 3.84}, "fit": "6 cells of ScB₂(10-11) on 2 of SrSnO₃(001), with [1-210] along [110], in 92.4 Å² and 248 atoms; the film is strained by +5.0% and +4.7% in the plane and −1.2% along its normal", "values": {"electron_barrier_eV": -0.08, "hole_barrier_eV": 3.65, "work_of_separation_J_per_m2": 3.2, "shortest_distance_across_A": 1.43, "interface_dipole_eV": -0.45}, "standard_errors": {"work_of_separation_J_per_m2": 0.1, "electron_barrier_eV": 0.21, "hole_barrier_eV": 0.21, "interface_dipole_eV": 0.25}, "definitions": {"electron_barrier_eV": "The substrate's conduction edge less the Fermi level.", "hole_barrier_eV": "The Fermi level less the substrate's valence edge.", "work_of_separation_J_per_m2": "The energy to part the interface into two relaxed slabs, with the film still strained.", "shortest_distance_across_A": "The shortest distance between an atom of the substrate and one of the film.", "interface_dipole_eV": "How far joining raises the film's levels against the substrate's, from where a common vacuum level puts them.", "standard_errors": "Rough allowances for tied endings, a field in a slab, charge in r²SCAN's bands or a semimetal's gap on the k-mesh. They aren't statistical, and leave out the method's own error."}, "search": ["the learned potential PET-MAD, with D3's dispersion, relaxed 48 placings of 2 pairs of endings, and has a work of separation of 3.63 J/m² for this one", "SrSnO₃ ends, before relaxing and in one cell of its face, in O, O at 0.4 Å, O at 1.2 Å, Sr₂Sn₂ at 1.6 Å (the cut goes through a plane of O₂, and leaves it partly filled, with O)", "ScB₂ ends, before relaxing and in one cell of its face, in B, Sc at 0.4 Å, B at 0.7 Å, B at 2.2 Å"], "other_endings": ["in the same DFT with SrSnO₃ ending in O₂, O at 0.9 Å, Sr₂Sn₂ at 1.2 Å, O at 1.6 Å, which ranks 0.05 J/m² behind: electron barrier 0.04 eV, hole barrier 3.54 eV, dipole −0.14 eV and work of separation 3.00 J/m², with a bare ionisation energy of 7.52 eV for SrSnO₃ and B–O nearest across (its joined cell's furthest atom, of O, moved 1.90 Å; less sure, for charge in r²SCAN's own bands, a rearranged joined cell and the start of a reaction or of mixing)", "another pair of endings ties with the first, in this ranking or in the potential's alone, so its values could have come first"], "bonding": "shortest distance across 1.43 Å (B–O, the film's atom first); contacts within 1.17 times their covalent radii and 0.7 Å of both atoms' shortest: B–O 5.4 per nm² at 1.43–1.48 Å, Sc–O 4.3 per nm² at 2.04–2.17 Å, B–Sr 1.1 per nm² at 2.98 Å", "structure": {"cell_A": [[5.719, 8.081, 0.0], [-5.719, 8.081, 0.0], [0.0, 0.0, 46.08]], "symbols": "O O O Sr Sn Sn Sr O O O O O O Sr Sn Sn Sr O O O O O O Sr Sn Sn Sr O O O O O O Sr Sn Sn Sr O O O O O O Sr Sn Sn Sr O O O O O O Sr Sn Sn Sr O O O O O O Sr Sn Sn Sr O O O O O O Sr Sn Sn Sr O O O O O O Sr Sn Sn Sr O O O O O O Sr Sn Sn Sr O O O O O O Sr Sn Sn Sr O O O O O O Sr Sn Sn Sr O O O O O O Sr Sn Sn Sr O O O O O O Sr Sn Sn Sr O O O B Sc B B Sc B B Sc B B Sc B B Sc B B Sc B B Sc B B Sc B B Sc B B Sc B B Sc B B Sc B B Sc B B Sc B B Sc B B Sc B B Sc B B Sc B B Sc B B Sc B B Sc B B Sc B B Sc B B Sc B B Sc B B Sc B B Sc B B Sc B B Sc B B Sc B B Sc B B Sc B B Sc B B Sc B B Sc B B Sc B", "substrate_atoms": 140, "positions_from_the_learned_potential_A": [[-1.84, 12.23, 6.99], [1.74, 7.95, 7.09], [0.17, 2.07, 7.76], [2.86, 6.08, 8.09], [-0.28, 4.01, 8.18], [-5.55, 8.14, 8.22], [-2.95, 10.17, 7.89], [-0.12, 14.14, 8.43], [-1.65, 8.35, 9.2], [-1.5, 11.61, 9.67], [-4.57, 8.27, 9.96], [1.37, 3.89, 9.49], [2.86, 6.06, 10.61], [-0.07, 10.13, 11.03], [2.85, 4.03, 11.01], [-2.84, 8.09, 11.0], [0.14, 6.07, 11.04], [-2.91, 10.09, 11.42], [4.47, 7.8, 12.26], [-1.24, 12.4, 12.26], [1.62, 7.8, 12.63], [1.62, 4.32, 12.63], [0.07, 2.02, 13.49], [3.01, 6.06, 13.84], [0.0, 4.04, 13.87], [0.0, 0.0, 13.87], [-3.01, 10.1, 13.9], [-0.07, 14.14, 14.25], [-1.62, 8.36, 15.12], [-1.62, 11.84, 15.12], [-4.47, 8.36, 15.49], [1.24, 3.76, 15.49], [2.79, 6.06, 16.35], [-0.15, 10.1, 16.7], [2.86, 4.04, 16.73], [-2.86, 8.08, 16.73], [0.15, 6.06, 16.76], [-2.79, 10.1, 17.11], [4.47, 7.8, 17.97], [-1.24, 12.4, 17.97], [1.62, 7.8, 18.35], [1.62, 4.32, 18.35], [0.07, 2.02, 19.21], [3.01, 6.06, 19.56], [0.0, 4.04, 19.59], [0.0, 0.0, 19.59], [-3.01, 10.1, 19.62], [-0.07, 14.14, 19.97], [-1.62, 8.36, 20.83], [-1.62, 11.84, 20.83], [-4.5, 8.36, 21.24], [1.24, 3.83, 21.25], [2.94, 6.06, 22.12], [-0.16, 10.09, 22.33], [2.87, 4.06, 22.45], [-2.87, 8.07, 22.43], [0.15, 6.05, 22.42], [-2.77, 10.11, 22.77], [4.44, 7.87, 23.94], [-1.35, 12.37, 23.93], [1.66, 7.79, 24.09], [1.55, 4.46, 24.09], [0.08, 2.11, 24.72], [3.11, 6.11, 25.29], [-0.09, 4.03, 25.3], [-5.51, 8.22, 25.46], [-2.94, 10.36, 25.15], [0.09, 14.09, 25.97], [-1.94, 9.54, 27.22], [2.83, 4.14, 26.81], [-1.84, 4.15, 6.99], [-3.98, 7.95, 7.09], [0.17, 10.16, 7.76], [-2.86, 6.08, 8.09], [-0.28, 12.09, 8.18], [0.16, 8.14, 8.22], [2.77, 10.17, 7.89], [-0.12, 6.06, 8.43], [4.07, 8.35, 9.2], [-1.5, 3.53, 9.67], [1.15, 8.27, 9.96], [1.37, 11.97, 9.49], [-2.86, 6.06, 10.61], [-0.07, 2.05, 11.03], [2.85, 12.11, 11.01], [2.88, 8.09, 11.0], [0.14, 14.15, 11.04], [2.81, 10.09, 11.42], [-1.24, 7.8, 12.26], [-1.24, 4.32, 12.26], [-4.1, 7.8, 12.63], [1.62, 12.4, 12.63], [0.07, 10.1, 13.49], [-2.71, 6.06, 13.84], [0.0, 12.12, 13.87], [0.0, 8.08, 13.87], [2.71, 10.1, 13.9], [-0.07, 6.06, 14.25], [4.1, 8.36, 15.12], [-1.62, 3.76, 15.12], [1.24, 8.36, 15.49], [1.24, 11.84, 15.49], [-2.93, 6.06, 16.35], [-0.15, 2.02, 16.7], [2.86, 12.12, 16.73], [2.86, 8.08, 16.73], [0.15, 14.14, 16.76], [2.93, 10.1, 17.11], [-1.24, 7.8, 17.97], [-1.24, 4.32, 17.97], [-4.1, 7.8, 18.35], [1.62, 12.4, 18.35], [0.07, 10.1, 19.21], [-2.71, 6.06, 19.56], [0.0, 12.12, 19.59], [0.0, 8.08, 19.59], [2.71, 10.1, 19.62], [-0.07, 6.06, 19.97], [4.1, 8.36, 20.83], [-1.62, 3.76, 20.83], [1.22, 8.28, 21.26], [1.19, 11.85, 21.25], [-3.04, 6.06, 22.09], [-0.17, 2.04, 22.29], [2.82, 12.13, 22.42], [2.88, 8.06, 22.43], [0.08, 14.15, 22.49], [2.93, 10.1, 22.7], [-1.3, 7.67, 23.77], [-1.36, 4.4, 23.71], [-4.06, 7.82, 24.08], [1.58, 12.31, 24.14], [0.01, 10.02, 24.8], [-2.85, 6.01, 25.2], [0.06, 11.98, 25.49], [-0.0, 8.08, 25.32], [2.92, 9.9, 25.05], [1.07, 5.7, 27.31], [2.95, 8.23, 27.11], [2.1, 11.09, 26.91], [0.88, 11.69, 39.09], [1.58, 9.17, 38.97], [-0.53, 10.67, 38.65], [-1.53, 11.37, 37.2], [1.12, 11.52, 36.77], [1.84, 8.99, 36.49], [0.92, 9.64, 35.06], [-1.24, 11.17, 34.7], [1.4, 11.32, 34.34], [0.46, 11.99, 32.94], [1.18, 9.47, 32.58], [-0.96, 10.99, 32.21], [2.84, 10.3, 30.81], [0.73, 11.82, 30.37], [1.43, 9.27, 30.08], [0.41, 9.92, 28.75], [3.14, 10.05, 28.35], [1.13, 11.45, 27.91], [3.74, 7.65, 39.09], [-1.28, 13.21, 38.97], [2.33, 6.63, 38.65], [1.33, 7.33, 37.2], [3.98, 7.48, 36.77], [-1.02, 13.03, 36.49], [3.78, 5.6, 35.06], [1.62, 7.13, 34.7], [4.26, 7.28, 34.34], [3.32, 7.95, 32.94], [-1.67, 13.49, 32.56], [1.89, 6.93, 32.21], [0.02, 14.32, 30.79], [3.58, 7.77, 30.53], [-1.36, 13.33, 30.03], [3.44, 5.99, 28.74], [0.32, 14.21, 28.06], [3.81, 7.6, 28.12], [-1.03, 9.0, 39.09], [-0.33, 6.48, 38.97], [-2.44, 7.97, 38.65], [-3.43, 8.67, 37.2], [-0.79, 8.83, 36.77], [-0.07, 6.3, 36.49], [-0.99, 6.95, 35.06], [-3.15, 8.48, 34.7], [-0.51, 8.63, 34.34], [-1.45, 9.3, 32.94], [-0.72, 6.76, 32.57], [-2.88, 8.29, 32.24], [0.96, 7.59, 30.8], [-1.19, 9.1, 30.54], [-0.44, 6.58, 30.07], [-1.44, 7.26, 28.73], [1.19, 7.51, 28.26], [-0.97, 8.93, 28.11], [1.83, 4.96, 39.09], [-3.19, 10.52, 38.97], [0.42, 3.93, 38.65], [-0.57, 4.63, 37.2], [2.07, 4.79, 36.77], [-2.93, 10.34, 36.49], [1.87, 2.91, 35.06], [-0.29, 4.43, 34.7], [2.35, 4.59, 34.34], [1.41, 5.26, 32.94], [-3.58, 10.81, 32.57], [-0.01, 4.25, 32.21], [-1.89, 11.64, 30.79], [1.72, 5.03, 30.4], [-3.31, 10.59, 30.08], [1.31, 3.09, 28.81], [-1.68, 11.41, 28.28], [2.16, 4.91, 27.81], [-2.94, 6.3, 39.09], [-2.23, 3.79, 38.97], [1.37, 13.36, 38.65], [0.38, 14.06, 37.2], [-2.69, 6.13, 36.77], [-1.98, 3.61, 36.49], [-2.9, 4.26, 35.06], [0.67, 13.86, 34.7], [-2.42, 5.94, 34.34], [-3.36, 6.6, 32.94], [-2.64, 4.08, 32.56], [0.94, 13.66, 32.21], [-0.93, 4.91, 30.79], [-3.09, 6.45, 30.53], [-2.38, 3.91, 30.05], [-3.32, 4.73, 28.75], [-0.64, 4.76, 28.27], [-2.8, 6.28, 28.18], [-0.08, 2.26, 39.09], [-5.09, 7.83, 38.97], [4.23, 9.32, 38.65], [3.24, 10.02, 37.2], [0.17, 2.09, 36.77], [-4.84, 7.65, 36.49], [-0.04, 0.22, 35.06], [3.53, 9.82, 34.7], [0.44, 1.9, 34.34], [-0.5, 2.56, 32.94], [-5.49, 8.1, 32.58], [3.78, 9.64, 32.23], [-3.81, 8.93, 30.82], [-0.27, 2.37, 30.54], [-5.24, 7.91, 30.08], [5.22, 8.61, 28.74], [-3.59, 8.74, 28.34], [0.02, 2.17, 28.22]], "relaxed_positions_A": [[-1.84, 12.23, 6.99], [1.74, 7.95, 7.09], [0.17, 2.07, 7.76], [2.86, 6.08, 8.09], [-0.28, 4.01, 8.18], [-5.55, 8.14, 8.22], [-2.95, 10.17, 7.89], [-0.12, 14.14, 8.43], [-1.65, 8.35, 9.2], [-1.5, 11.61, 9.67], [-4.57, 8.27, 9.96], [1.37, 3.89, 9.49], [2.86, 6.06, 10.61], [-0.07, 10.13, 11.03], [2.85, 4.03, 11.01], [-2.84, 8.09, 11.0], [0.14, 6.07, 11.04], [-2.91, 10.09, 11.42], [4.47, 7.8, 12.26], [-1.24, 12.4, 12.26], [1.62, 7.8, 12.63], [1.62, 4.32, 12.63], [0.07, 2.02, 13.49], [3.01, 6.06, 13.84], [0.0, 4.04, 13.87], [0.0, 0.0, 13.87], [-3.01, 10.1, 13.9], [-0.07, 14.14, 14.25], [-1.62, 8.36, 15.12], [-1.62, 11.84, 15.12], [-4.47, 8.36, 15.49], [1.24, 3.76, 15.49], [2.79, 6.06, 16.35], [-0.15, 10.1, 16.7], [2.86, 4.04, 16.73], [-2.86, 8.08, 16.73], [0.15, 6.06, 16.76], [-2.79, 10.1, 17.11], [4.47, 7.8, 17.97], [-1.24, 12.4, 17.97], [1.62, 7.8, 18.35], [1.62, 4.32, 18.35], [0.07, 2.02, 19.21], [3.01, 6.06, 19.56], [0.0, 4.04, 19.59], [0.0, 0.0, 19.59], [-3.01, 10.1, 19.62], [-0.07, 14.14, 19.97], [-1.62, 8.36, 20.83], [-1.62, 11.84, 20.83], [-4.48, 8.39, 21.19], [1.23, 3.81, 21.22], [2.94, 6.06, 22.06], [-0.16, 10.1, 22.36], [2.85, 4.07, 22.45], [-2.88, 8.06, 22.43], [0.13, 6.05, 22.45], [-2.8, 10.11, 22.76], [4.42, 7.89, 23.94], [-1.37, 12.34, 23.85], [1.64, 7.68, 24.06], [1.54, 4.47, 24.07], [0.12, 2.12, 24.74], [3.14, 6.11, 25.36], [-0.09, 4.04, 25.32], [-5.47, 8.21, 25.5], [-2.95, 10.37, 25.15], [0.12, 14.11, 25.92], [-1.89, 9.57, 27.2], [2.74, 4.13, 26.79], [-1.84, 4.15, 6.99], [-3.98, 7.95, 7.09], [0.17, 10.16, 7.76], [-2.86, 6.08, 8.09], [-0.28, 12.09, 8.18], [0.16, 8.14, 8.22], [2.77, 10.17, 7.89], [-0.12, 6.06, 8.43], [4.07, 8.35, 9.2], [-1.5, 3.53, 9.67], [1.15, 8.27, 9.96], [1.37, 11.97, 9.49], [-2.86, 6.06, 10.61], [-0.07, 2.05, 11.03], [2.85, 12.11, 11.01], [2.88, 8.09, 11.0], [0.14, 14.15, 11.04], [2.81, 10.09, 11.42], [-1.24, 7.8, 12.26], [-1.24, 4.32, 12.26], [-4.1, 7.8, 12.63], [1.62, 12.4, 12.63], [0.07, 10.1, 13.49], [-2.71, 6.06, 13.84], [0.0, 12.12, 13.87], [0.0, 8.08, 13.87], [2.71, 10.1, 13.9], [-0.07, 6.06, 14.25], [4.1, 8.36, 15.12], [-1.62, 3.76, 15.12], [1.24, 8.36, 15.49], [1.24, 11.84, 15.49], [-2.93, 6.06, 16.35], [-0.15, 2.02, 16.7], [2.86, 12.12, 16.73], [2.86, 8.08, 16.73], [0.15, 14.14, 16.76], [2.93, 10.1, 17.11], [-1.24, 7.8, 17.97], [-1.24, 4.32, 17.97], [-4.1, 7.8, 18.35], [1.62, 12.4, 18.35], [0.07, 10.1, 19.21], [-2.71, 6.06, 19.56], [0.0, 12.12, 19.59], [0.0, 8.08, 19.59], [2.71, 10.1, 19.62], [-0.07, 6.06, 19.97], [4.1, 8.36, 20.83], [-1.62, 3.76, 20.83], [1.23, 8.3, 21.23], [1.22, 11.82, 21.2], [-3.02, 6.05, 22.03], [-0.16, 2.03, 22.34], [2.8, 12.13, 22.42], [2.88, 8.05, 22.45], [0.07, 14.13, 22.56], [2.92, 10.09, 22.7], [-1.33, 7.71, 23.76], [-1.38, 4.38, 23.72], [-4.12, 7.76, 24.01], [1.52, 12.35, 24.07], [0.22, 9.97, 24.75], [-2.91, 5.98, 25.24], [0.02, 11.94, 25.5], [-0.01, 8.06, 25.32], [2.84, 9.89, 25.07], [1.03, 5.72, 27.36], [2.96, 8.28, 27.1], [2.08, 11.22, 26.87], [0.93, 11.72, 39.1], [1.63, 9.2, 38.98], [-0.48, 10.7, 38.67], [-1.48, 11.4, 37.22], [1.17, 11.55, 36.79], [1.89, 9.02, 36.5], [0.97, 9.67, 35.07], [-1.19, 11.2, 34.72], [1.45, 11.36, 34.36], [0.51, 12.02, 32.95], [1.22, 9.5, 32.58], [-0.92, 11.03, 32.22], [2.89, 10.32, 30.82], [0.77, 11.86, 30.37], [1.45, 9.31, 30.11], [0.45, 9.97, 28.76], [3.19, 10.08, 28.34], [1.25, 11.55, 27.99], [3.78, 7.68, 39.1], [-1.23, 13.25, 38.98], [2.37, 6.66, 38.67], [1.38, 7.36, 37.22], [4.03, 7.51, 36.79], [-0.97, 13.06, 36.5], [3.83, 5.63, 35.07], [1.67, 7.16, 34.72], [4.3, 7.32, 34.36], [3.37, 7.98, 32.95], [-1.64, 13.54, 32.56], [1.94, 6.96, 32.23], [0.05, 14.37, 30.81], [3.61, 7.82, 30.52], [-1.33, 13.38, 30.05], [3.46, 6.03, 28.75], [0.33, 14.25, 28.08], [3.84, 7.63, 28.1], [-0.98, 9.03, 39.1], [-0.28, 6.51, 38.98], [-2.39, 8.01, 38.67], [-3.38, 8.71, 37.22], [-0.74, 8.86, 36.79], [-0.02, 6.33, 36.5], [-0.94, 6.98, 35.07], [-3.1, 8.51, 34.72], [-0.46, 8.66, 34.36], [-1.4, 9.33, 32.95], [-0.69, 6.8, 32.58], [-2.84, 8.32, 32.24], [1.0, 7.62, 30.82], [-1.16, 9.15, 30.53], [-0.44, 6.64, 30.13], [-1.42, 7.32, 28.77], [1.2, 7.55, 28.24], [-0.93, 8.98, 28.11], [1.88, 4.99, 39.1], [-3.14, 10.55, 38.98], [0.47, 3.96, 38.67], [-0.52, 4.67, 37.22], [2.12, 4.82, 36.79], [-2.88, 10.37, 36.5], [1.92, 2.94, 35.07], [-0.24, 4.47, 34.72], [2.4, 4.62, 34.36], [1.46, 5.29, 32.95], [-3.55, 10.86, 32.56], [0.05, 4.28, 32.22], [-1.86, 11.68, 30.81], [1.76, 5.08, 30.39], [-3.29, 10.65, 30.1], [1.33, 3.18, 28.82], [-1.63, 11.46, 28.23], [2.06, 4.83, 27.84], [-2.89, 6.33, 39.1], [-2.18, 3.82, 38.98], [1.42, 13.39, 38.67], [0.43, 14.09, 37.22], [-2.64, 6.16, 36.79], [-1.93, 3.64, 36.5], [-2.85, 4.29, 35.07], [0.72, 13.89, 34.72], [-2.37, 5.97, 34.36], [-3.31, 6.63, 32.95], [-2.61, 4.11, 32.57], [0.98, 13.7, 32.23], [-0.89, 4.96, 30.81], [-3.07, 6.51, 30.53], [-2.35, 3.97, 30.11], [-3.28, 4.77, 28.8], [-0.65, 4.79, 28.26], [-2.78, 6.31, 28.2], [-0.03, 2.29, 39.1], [-5.04, 7.86, 38.98], [4.28, 9.35, 38.67], [3.29, 10.05, 37.22], [0.22, 2.12, 36.79], [-4.79, 7.68, 36.5], [0.01, 0.25, 35.07], [3.57, 9.85, 34.72], [0.49, 1.93, 34.36], [-0.45, 2.59, 32.95], [-5.47, 8.14, 32.58], [3.83, 9.66, 32.24], [-3.78, 8.98, 30.82], [-0.25, 2.42, 30.54], [-5.22, 7.97, 30.09], [5.24, 8.66, 28.75], [-3.58, 8.81, 28.31], [0.01, 2.26, 28.23]], "largest_force_eV_per_A": 0.067}, "notes_on_the_results": {"warnings": ["SrSnO₃'s bare levels, and so the dipole, are those of its partly filled plane, and may be far from a real surface's. So may the line-up, where the crystals hardly bond.", "The Fermi level has reached r²SCAN's own conduction band, whose carriers hold it back, so the barriers are less sure. The edges are read just behind the relaxed atoms.", "A negative barrier's size isn't reliable, since the edges were corrected after the charge had settled, and the k-mesh misses the band's extremum. It means that there is little or no barrier, and that the other is about the gap.", "The joined cell has rearranged, moving an atom of O in SrSnO₃ by 2.0 Å, and another search could end elsewhere.", "The crystals have begun to react or mix, and the values include that. These atoms have lost at least half of their shortest bonds to their own crystal, and are bonded to the other: 4 O of SrSnO₃ (from Sn to B)."]}, "run_times": ["structure search with the learned potential PET-MAD and D3 (248 atoms): 580 s on 16 vCPUs (Intel Xeon).", "r²SCAN+rVV10 potentials and edges of a bulk crystal in our DFT code (20 atoms): 15 s on 16 vCPUs (AMD EPYC).", "HSE06 band edges of a bulk crystal in our DFT code (20 atoms): 12 s on 60 vCPUs (AMD EPYC).", "r²SCAN+rVV10 relaxation of a slab in our DFT code, 5 runs (108 to 248 atoms): 66 to 863 s each on 16 vCPUs (AMD EPYC, Intel Xeon).", "r²SCAN+rVV10 single point of a slab in our DFT code, 2 runs (248 atoms): 366 to 568 s each on 60 vCPUs (Intel Xeon).", "r²SCAN+rVV10 single point of a slab in our DFT code, 3 runs (108 to 140 atoms): 109 to 274 s each on 16 vCPUs (AMD EPYC)."]}